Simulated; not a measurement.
{"subject": "Diffusion of Rh's own atoms along the coincidence interface of Rh(111) with N-terminated TiN(111)", "series": ["Solutes and the host's own atoms diffusing along the coincidence interface of Rh(111) with N-terminated TiN(111), in which the moving element changes", "Diffusion of the host's own atoms along interfaces of Rh (fcc), in which the liner or cap changes"], "method": "Plane-wave PAW r²SCAN, at a cutoff of 510 eV, with no spin–orbit coupling, zero-point energy, tunnelling or entropy. The periodic cell has 187 sites and one defect, 10.7 Å from its images. Its size is fixed, as are the atoms at its second interface, 12.7 Å away through the Rh and 9.0 Å on the other side. The perfect crystal's cell has 108 sites, and meshes that are about as dense. A learned potential proposed the defect's forms and the hops between them, some of several atoms at once, from 4.5 Å into the Rh, where heights are negative, to 1.0 Å beyond the interface. An optimiser of ours then relaxed on r²SCAN's forces the forms that might be lowest, and the forms and saddles of the lowest routes, aiming at 0.03 eV/Å, on 4 k-points and with a Gaussian smearing of 0.25 eV. Those runs had no spin. Hops in which atoms pass from site to site in a ring round the cell were left out. Each relaxed hop was traced from end to end, in steps that move no atom by more than about 1 Å, so a short one may have no points but its ends and its top. No frequencies were calculated. Each energy is a single point on 25 k-points, with a search for lower electronic states, extrapolated from a smearing of 0.15 eV. There the program solves a few k-points and interpolates to the rest, and the search's trials take a coarser mesh. The other methods are such single points on r²SCAN's deciding structures, on 25 k-points, scaled to their own volume of Rh: PBEsol (480 eV, lengths × 0.9943) and RPBE (480 eV, lengths × 1.0142). Lengths, charges and moments are r²SCAN's. A route is a chain of hops that carries the defect on without end, at least partly along the named direction, and its migration barrier is its highest point over that defect's lowest form. An activation energy adds the cost of forming that defect, with the host's atoms taken from or given to the perfect crystal.", "known_errors": "In random cases without a gap, a second search, twice as hard and on another potential, changed the easiest direction's value by 0.03 eV on average (2% of the mean value), and by over 0.1 eV in 4 of 32, and the other direction's by 0.02 eV on average (1% of the mean value), and by over 0.1 eV in 3 of 32. In tests, mostly of metals' grain boundaries, a new search in a cell of about twice the area changed the easiest direction's value by 0.15 eV on average (8% of the mean value), and by over 0.1 eV in 7 of 12, and the other direction's by 0.13 eV on average (6% of the mean value), and by over 0.1 eV in 3 of 11. One ordered boundary or interface at 0 K isn't a real one, which is more disordered and has many routes.", "lab_check": "This sort missed its lab check, of activation energies along wires' interfaces. Differences between liners or caps were off by 0.39 eV, or 128% of their measured size. Real liners and caps are often amorphous, and ours are crystals.", "clean_interface": {"method": "r²SCAN", "surface_cells_of_wire_and_partner": [16, 13], "angle_between_their_shortest_lattice_vectors_deg": 13.9, "wire_strain_percent": 0, "partner_principal_strains_percent": [-0.4, -0.4], "wire_thickness_A": 12.7, "partner_thickness_A": 8.9, "wire_atoms_in_a_full_layer": 16, "wire_atoms_added_at_the_interface": 0, "wires_outer_layers": [{"atoms": 16, "spacing_from_the_partners_first_layer_A": 1.83}], "pairs_across_the_interface": {"Rh-N": {"shortest_A": 1.98, "within_2.56_A": {"pairs_per_nm2": 19.0, "mean_A": 2.12}}, "Rh-Ti": {"shortest_A": 2.86, "within_3.62_A": {"pairs_per_nm2": 33.0, "mean_A": 3.22}}}, "work_of_separation_J_m2": 2.13, "work_of_parting_one_layer_within_the_wire_J_m2": 4.41, "found_by": "learned potentials' searches over translations and the number of the wire's atoms, with the lowest forms relaxed in r²SCAN. The orientation and termination were chosen, and the interface was kept sharp."}, "in_the_perfect_crystal": [{"defect": "the Rh vacancy", "searched": {"PET-MAD": {"starts": 5, "forms": 1, "paths": 1}, "r²SCAN": {"forms": 1, "paths": 1}}, "forms": [{"form": "A", "emptiest_Rh_site_before_it_was_emptied": {"neighbours_A": {"Rh": [2.69, 2.69, 2.69, 2.69, 2.69, 2.69, 2.69, 2.69, 2.69, 2.69, 2.69, 2.69]}, "next_atom_beyond_those_A": 3.8, "Voronoi_volume_A3": 13.7}, "nearest_atom_to_that_site_now_A": 2.64, "over_the_lowest_form_eV": {"r²SCAN": 0.0}}], "formation_energy_eV": {"r²SCAN": 1.81, "PBEsol": 2.05, "RPBE": 1.7}, "main_hops": [{"hop": 1, "between_forms": ["A", "A"], "atoms_that_move_A": [["Rh", 2.6]], "Rh_at_the_top": {"neighbours_A": {"Rh": [2.46, 2.46, 2.46, 2.46, 2.9, 2.9, 2.9, 2.9]}, "next_atom_beyond_those_A": 3.53, "Voronoi_volume_A3": 17.2, "Bader_charge_e": 0.08}, "top_over_its_two_ends_eV": {"r²SCAN": [1.89, 1.89]}, "top_over_the_lowest_form_eV": {"r²SCAN": 1.89}}], "lowest_route_in_any_direction": {"hops_in_a_repeat": 1, "repeat_A": 2.69, "highest_hop": 1, "migration_barrier_eV": {"r²SCAN": 1.89, "PBEsol": 2.03, "RPBE": 1.74}}}, {"defect": "the Rh interstitial", "searched": {"PET-MAD": {"starts": 40, "forms": 3, "paths": 820}, "r²SCAN": {"forms": 3, "paths": 1, "further_tops_looked_at": 4}}, "forms": [{"form": "A", "Rh_atom_farthest_off_a_site": {"neighbours_A": {"Rh": [2.32, 2.32, 2.32, 2.32, 2.32, 2.32]}, "next_atom_beyond_those_A": 3.26, "Voronoi_volume_A3": 12.1, "from_the_nearest_Rh_site_A": 1.9, "Bader_charge_e": -0.0}, "host_atoms_well_off_their_sites": 1, "over_the_lowest_form_eV": {"r²SCAN": 0.0}}, {"form": "B", "Rh_atom_farthest_off_a_site": {"neighbours_A": {"Rh": [2.17, 2.36, 2.36, 2.37, 2.37, 2.73, 2.86, 2.87, 2.88, 2.88]}, "next_atom_beyond_those_A": 3.76, "Voronoi_volume_A3": 12.3, "from_the_nearest_Rh_site_A": 1.09, "Bader_charge_e": -0.01}, "host_atoms_well_off_their_sites": 2, "over_the_lowest_form_eV": {"r²SCAN": 0.24}}], "formation_energy_eV": {"r²SCAN": 6.5, "PBEsol": 7.09, "RPBE": 5.99}, "main_hops": [{"hop": 1, "between_forms": ["B", "A"], "atoms_that_move_A": [["Rh", 0.81]], "Rh_at_the_top": {"neighbours_A": {"Rh": [2.18, 2.33, 2.34, 2.34, 2.35, 2.58]}, "next_atom_beyond_those_A": 2.95, "Voronoi_volume_A3": 12.1, "Bader_charge_e": -0.0}, "top_over_its_two_ends_eV": {"r²SCAN": [0.02, 0.26]}, "top_over_the_lowest_form_eV": {"r²SCAN": 0.26}}], "lowest_route_in_any_direction": {"hops_in_a_repeat": 2, "repeat_A": 3.8, "highest_hop": 1, "migration_barrier_eV": {"r²SCAN": 0.26, "PBEsol": 0.18, "RPBE": 0.19}}}], "at_the_interface": [{"defect": "the Rh vacancy", "searched": {"PET-MAD": {"starts": 44, "forms": 12, "paths": 46}, "r²SCAN": {"forms": 8, "paths": 4}}, "forms": [{"form": "A", "emptiest_Rh_site_before_it_was_emptied": {"height_A": -0.93, "neighbours_A": {"N": [2.14]}, "next_atom_beyond_those_A": 2.58, "Voronoi_volume_A3": 13.0}, "nearest_atom_to_that_site_now_A": 2.18, "over_the_lowest_form_eV": {"r²SCAN": 0.0}}, {"form": "B", "emptiest_Rh_site_before_it_was_emptied": {"height_A": -0.86, "neighbours_A": {"N": [2.24, 2.27]}, "next_atom_beyond_those_A": 2.58, "Voronoi_volume_A3": 12.8}, "nearest_atom_to_that_site_now_A": 2.27, "over_the_lowest_form_eV": {"r²SCAN": 0.17}}, {"form": "C", "emptiest_Rh_site_before_it_was_emptied": {"height_A": -0.91, "neighbours_A": {"N": [2.13, 2.68, 2.76], "Rh": [2.61, 2.64, 2.66, 2.68, 2.68, 2.7, 2.71, 2.75, 2.81], "Ti": [2.86]}, "next_atom_beyond_those_A": 3.67, "Voronoi_volume_A3": 12.9}, "nearest_atom_to_that_site_now_A": 2.18, "over_the_lowest_form_eV": {"r²SCAN": 0.25}}, {"form": "D", "emptiest_Rh_site_before_it_was_emptied": {"height_A": -0.93, "neighbours_A": {"N": [2.0]}, "next_atom_beyond_those_A": 2.64, "Voronoi_volume_A3": 13.1}, "nearest_atom_to_that_site_now_A": 1.96, "over_the_lowest_form_eV": {"r²SCAN": 0.75}}, {"form": "E", "emptiest_Rh_site_before_it_was_emptied": {"height_A": -0.94, "neighbours_A": {"N": [2.0]}, "next_atom_beyond_those_A": 2.64, "Voronoi_volume_A3": 13.0}, "nearest_atom_to_that_site_now_A": 1.95, "over_the_lowest_form_eV": {"r²SCAN": 0.79}}, {"form": "F", "emptiest_Rh_site_before_it_was_emptied": {"height_A": -3.12, "neighbours_A": {"Rh": [2.66, 2.66, 2.66, 2.67, 2.67, 2.67, 2.7, 2.7, 2.7, 2.7, 2.7, 2.7]}, "next_atom_beyond_those_A": 3.79, "Voronoi_volume_A3": 13.6}, "nearest_atom_to_that_site_now_A": 2.61, "over_the_lowest_form_eV": {"r²SCAN": 1.19}}, {"form": "G", "emptiest_Rh_site_before_it_was_emptied": {"height_A": -3.09, "neighbours_A": {"Rh": [2.63, 2.65, 2.66, 2.68, 2.7, 2.7, 2.7, 2.71, 2.71, 2.71, 2.72, 2.72]}, "next_atom_beyond_those_A": 3.72, "Voronoi_volume_A3": 13.8}, "nearest_atom_to_that_site_now_A": 2.47, "over_the_lowest_form_eV": {"r²SCAN": 1.3}}, {"form": "H", "emptiest_Rh_site_before_it_was_emptied": {"height_A": -3.1, "neighbours_A": {"Rh": [2.65, 2.66, 2.67, 2.67, 2.68, 2.68, 2.69, 2.69, 2.69, 2.7, 2.71, 2.71]}, "next_atom_beyond_those_A": 3.7, "Voronoi_volume_A3": 13.7}, "nearest_atom_to_that_site_now_A": 2.52, "over_the_lowest_form_eV": {"r²SCAN": 1.31}}], "formation_energy_eV": {"r²SCAN": 0.4, "PBEsol": 0.65, "RPBE": 0.29}, "main_hops": [{"hop": 1, "between_forms": ["A", "B"], "atoms_that_move_A": [["Rh", 2.17]], "Rh_at_the_top": {"height_A": -1.0, "neighbours_A": {"N": [1.96]}, "next_atom_beyond_those_A": 2.42, "Voronoi_volume_A3": 16.2, "Bader_charge_e": 0.26}, "top_over_its_two_ends_eV": {"r²SCAN": [1.02, 0.85]}, "top_over_the_lowest_form_eV": {"r²SCAN": 1.02}}, {"hop": 2, "between_forms": ["B", "C"], "atoms_that_move_A": [["Rh", 2.22]], "Rh_at_the_top": {"height_A": -1.01, "neighbours_A": {"N": [1.98]}, "next_atom_beyond_those_A": 2.45, "Voronoi_volume_A3": 16.2, "Bader_charge_e": 0.25}, "top_over_its_two_ends_eV": {"r²SCAN": [0.93, 0.85]}, "top_over_the_lowest_form_eV": {"r²SCAN": 1.1}}, {"hop": 3, "between_forms": ["A", "A"], "atoms_that_move_A": [["Rh", 2.62]], "Rh_at_the_top": {"height_A": -0.98, "neighbours_A": {"N": [2.02], "Rh": [2.41, 2.45, 2.57]}, "next_atom_beyond_those_A": 2.84, "Voronoi_volume_A3": 15.9, "Bader_charge_e": 0.26}, "top_over_its_two_ends_eV": {"r²SCAN": [1.36, 1.36]}, "top_over_the_lowest_form_eV": {"r²SCAN": 1.36}}, {"hop": 4, "between_forms": ["C", "C"], "atoms_that_move_A": [["Rh", 2.6]], "Rh_at_the_top": {"height_A": -0.99, "neighbours_A": {"N": [2.02]}, "next_atom_beyond_those_A": 2.44, "Voronoi_volume_A3": 16.0, "Bader_charge_e": 0.25}, "top_over_its_two_ends_eV": {"r²SCAN": [1.13, 1.13]}, "top_over_the_lowest_form_eV": {"r²SCAN": 1.39}}], "lowest_route_along_[-101]": {"hops_in_a_repeat": 6, "repeat_A": {"[-101]": 5.37, "[1-21]": 9.31}, "highest_hop": 4, "migration_barrier_eV": {"r²SCAN": 1.39, "PBEsol": 1.76, "RPBE": 1.24}}, "lowest_route_along_[1-21]": {"hops_in_a_repeat": 6, "repeat_A": {"[-101]": 5.37, "[1-21]": 9.31}, "highest_hop": 4, "migration_barrier_eV": {"r²SCAN": 1.39, "PBEsol": 1.76, "RPBE": 1.24}}}, {"defect": "the Rh interstitial", "searched": {"PET-MAD": {"starts": 205, "forms": 20, "paths": 478}, "r²SCAN": {"forms": 8, "paths": 8, "further_tops_looked_at": 6}}, "forms": [{"form": "A", "Rh_atom_farthest_off_a_site": {"height_A": 0.23, "neighbours_A": {"N": [1.94, 1.98, 1.99]}, "next_atom_beyond_those_A": 2.32, "Voronoi_volume_A3": 9.8, "from_the_nearest_Rh_site_A": 1.42, "Bader_charge_e": 0.41}, "host_atoms_well_off_their_sites": 2, "over_the_lowest_form_eV": {"r²SCAN": 0.0}}, {"form": "B", "Rh_atom_farthest_off_a_site": {"height_A": 0.3, "neighbours_A": {"N": [1.96, 1.96, 1.96]}, "next_atom_beyond_those_A": 2.38, "Voronoi_volume_A3": 9.4, "from_the_nearest_Rh_site_A": 1.96, "Bader_charge_e": 0.39}, "host_atoms_well_off_their_sites": 1, "over_the_lowest_form_eV": {"r²SCAN": 0.19}}, {"form": "C", "Rh_atom_farthest_off_a_site": {"height_A": 0.2, "neighbours_A": {"N": [1.92, 1.99, 2.05]}, "next_atom_beyond_those_A": 2.29, "Voronoi_volume_A3": 10.2, "from_the_nearest_Rh_site_A": 1.3, "Bader_charge_e": 0.39}, "host_atoms_well_off_their_sites": 2, "over_the_lowest_form_eV": {"r²SCAN": 0.3}}, {"form": "D", "Rh_atom_farthest_off_a_site": {"height_A": -1.67, "neighbours_A": {"Rh": [2.3, 2.33, 2.35, 2.44, 2.49, 2.67, 2.69, 2.75, 2.8]}, "next_atom_beyond_those_A": 2.97, "Voronoi_volume_A3": 12.6, "from_the_nearest_Rh_site_A": 1.25, "Bader_charge_e": -0.04}, "host_atoms_well_off_their_sites": 2, "over_the_lowest_form_eV": {"r²SCAN": 0.42}}, {"form": "E", "Rh_atom_farthest_off_a_site": {"height_A": 0.29, "neighbours_A": {"N": [1.91, 1.98, 2.01]}, "next_atom_beyond_those_A": 2.33, "Voronoi_volume_A3": 9.5, "from_the_nearest_Rh_site_A": 1.79, "Bader_charge_e": 0.4}, "host_atoms_well_off_their_sites": 1, "over_the_lowest_form_eV": {"r²SCAN": 0.57}}, {"form": "F", "Rh_atom_farthest_off_a_site": {"height_A": 0.22, "neighbours_A": {"N": [1.91, 1.99, 2.04]}, "next_atom_beyond_those_A": 2.32, "Voronoi_volume_A3": 9.9, "from_the_nearest_Rh_site_A": 1.53, "Bader_charge_e": 0.39}, "host_atoms_well_off_their_sites": 2, "over_the_lowest_form_eV": {"r²SCAN": 0.86}}, {"form": "G", "Rh_atom_farthest_off_a_site": {"height_A": -1.82, "neighbours_A": {"Rh": [2.28, 2.29, 2.33, 2.45, 2.52, 2.55]}, "next_atom_beyond_those_A": 2.82, "Voronoi_volume_A3": 12.7, "from_the_nearest_Rh_site_A": 1.58, "Bader_charge_e": -0.04}, "host_atoms_well_off_their_sites": 2, "over_the_lowest_form_eV": {"r²SCAN": 1.16}}, {"form": "H", "Rh_atom_farthest_off_a_site": {"height_A": -1.73, "neighbours_A": {"Rh": [2.23, 2.27, 2.35, 2.36, 2.5, 2.63, 2.77], "N": [2.79]}, "next_atom_beyond_those_A": 2.83, "Voronoi_volume_A3": 12.3, "from_the_nearest_Rh_site_A": 1.13, "Bader_charge_e": 0.0}, "host_atoms_well_off_their_sites": 2, "over_the_lowest_form_eV": {"r²SCAN": 1.45}}], "formation_energy_eV": {"r²SCAN": 4.09, "PBEsol": 4.26, "RPBE": 3.58}, "main_hops": [{"hop": 1, "between_forms": ["A", "C"], "atoms_that_move_A": [["Rh", 2.32], ["Rh", 1.43], ["Rh", 1.16]], "Rh_at_the_top": {"height_A": -1.45, "neighbours_A": {"Rh": [2.23, 2.32, 2.42, 2.48, 2.75], "N": [2.52]}, "next_atom_beyond_those_A": 2.86, "Voronoi_volume_A3": 13.9, "Bader_charge_e": 0.03}, "top_over_its_two_ends_eV": {"r²SCAN": [1.32, 1.02]}, "top_over_the_lowest_form_eV": {"r²SCAN": 1.32}}, {"hop": 2, "between_forms": ["E", "H"], "atoms_that_move_A": [["Rh", 1.88], ["Rh", 1.64], ["Rh", 1.17]], "Rh_at_the_top": {"height_A": -1.77, "neighbours_A": {"Rh": [2.24, 2.27, 2.34, 2.43, 2.46, 2.46]}, "next_atom_beyond_those_A": 2.71, "Voronoi_volume_A3": 12.3, "Bader_charge_e": -0.01}, "top": "A saddle that converged only to 0.18 eV/Å.", "top_over_its_two_ends_eV": {"r²SCAN": [0.9, 0.02]}, "top_over_the_lowest_form_eV": {"r²SCAN": 1.47}}, {"hop": 3, "between_forms": ["A", "H"], "atoms_that_move_A": [["Rh", 2.13], ["Rh", 1.23], ["Rh", 1.14]], "Rh_at_the_top": {"height_A": -1.69, "neighbours_A": {"Rh": [2.25, 2.29, 2.33, 2.45, 2.54, 2.56, 2.72], "N": [2.75]}, "next_atom_beyond_those_A": 3.04, "Voronoi_volume_A3": 12.8, "Bader_charge_e": 0.0}, "top_over_its_two_ends_eV": {"r²SCAN": [1.51, 0.06]}, "top_over_the_lowest_form_eV": {"r²SCAN": 1.51}}, {"hop": 4, "between_forms": ["E", "G"], "atoms_that_move_A": [["Rh", 1.86], ["Rh", 1.41], ["Rh", 1.18], ["Rh", 0.83]], "Rh_at_the_top": {"height_A": -1.72, "neighbours_A": {"Rh": [2.26, 2.36, 2.4, 2.43, 2.55, 2.56, 2.65, 2.9], "N": [2.84]}, "next_atom_beyond_those_A": 3.43, "Voronoi_volume_A3": 13.1, "Bader_charge_e": -0.04}, "top_over_its_two_ends_eV": {"r²SCAN": [0.95, 0.36]}, "top_over_the_lowest_form_eV": {"r²SCAN": 1.52}}], "lowest_route_along_[-101]": {"hops_in_a_repeat": 9, "repeat_A": {"[-101]": 5.38, "[1-21]": 9.31}, "highest_hop": 4, "migration_barrier_eV": {"r²SCAN": 1.52, "PBEsol": 1.71, "RPBE": 1.41}}, "lowest_route_along_[1-21]": {"hops_in_a_repeat": 9, "repeat_A": {"[-101]": 5.38, "[1-21]": 9.31}, "highest_hop": 4, "migration_barrier_eV": {"r²SCAN": 1.52, "PBEsol": 1.71, "RPBE": 1.41}}}], "result": {"in the perfect crystal": {"carried_in_r²SCAN_by": "the Rh vacancy", "activation_energy_eV": {"r²SCAN": 3.7, "PBEsol": 4.07, "RPBE": 3.44}}, "along [-101]": {"carried_in_r²SCAN_by": "the Rh vacancy", "activation_energy_eV": {"r²SCAN": 1.79, "PBEsol": 2.41, "RPBE": 1.53}}, "along [1-21]": {"carried_in_r²SCAN_by": "the Rh vacancy", "activation_energy_eV": {"r²SCAN": 1.79, "PBEsol": 2.41, "RPBE": 1.53}}, "easiest_direction_less_the_perfect_crystal_eV": {"r²SCAN": -1.91, "PBEsol": -1.66, "RPBE": -1.91}, "agreement": "The methods agree on the sign. In r²SCAN, PBEsol and RPBE the activation energy is lower along the interface. They span 0.25 eV, or 13% of the largest.", "log10_rates": {"about": "The common logarithm of (kT/h) exp(−E/kT), per second, with that activation energy as E. The prefactor is assumed, and entropies and correlation are left out, so it may be off by a few powers of ten.", "at_100_C": {"easiest direction": {"r²SCAN": -11.3, "PBEsol": -19.7, "RPBE": -7.8, "spread": 11.9}, "perfect crystal": {"r²SCAN": -37.1, "PBEsol": -42.1, "RPBE": -33.6, "spread": 8.5}}, "at_400_C": {"easiest direction": {"r²SCAN": -0.3, "PBEsol": -4.9, "RPBE": 1.7, "spread": 6.6}, "perfect crystal": {"r²SCAN": -14.6, "PBEsol": -17.3, "RPBE": -12.6, "spread": 4.7}}}}, "structures": {"of": "the Rh vacancy, at the interface, relaxed in r²SCAN", "cell_A": [[10.7495, 0.0, 0.0], [-5.3747, 9.3093, 0.0], [-5.3747, 3.1031, 21.6533]], "interface_at_z_A": 10.83, "symbols": "Ti Ti Ti Ti Ti Ti Ti Ti Ti Ti Ti Ti Ti N N N N N N N N N N N N N Rh Rh Rh Rh Rh Rh Rh Rh Rh Rh Rh Rh Rh Rh Rh Rh N N N N N N N N N N N N N Ti Ti Ti Ti Ti Ti Ti Ti Ti Ti Ti Ti Ti N N N N N N N N N N N N N Ti Ti Ti Ti Ti Ti Ti Ti Ti Ti Ti Ti Ti N N N N N N N N N N N N N Rh Rh Rh Rh Rh Rh Rh Rh Rh Rh Rh Rh Rh Rh Rh Rh Rh Rh Rh Rh Rh Rh Rh Rh Rh Rh Rh Rh Rh Rh Rh Rh Rh Rh Rh Rh Rh Rh Rh Rh Rh Rh Rh Rh Rh Rh Rh Rh Rh Rh Rh Rh Rh Rh Rh Rh Rh Rh Rh Rh Rh Rh Rh Rh Rh Rh Rh Rh Rh Rh Rh Rh Rh Rh Rh Rh Rh Rh Rh", "lowest_form_A": [[-1.63, 6.72, 17.83], [-3.73, 8.83, 17.93], [-4.52, 5.94, 17.79], [-5.84, 10.97, 17.79], [-6.61, 8.07, 17.83], [3.3, 5.22, 17.79], [-2.48, 3.81, 17.78], [-8.7, 10.27, 17.78], [1.26, 7.42, 17.79], [0.38, 4.55, 17.79], [5.37, 3.11, 17.78], [-0.82, 9.6, 17.79], [-2.95, 11.71, 17.83], [-3.28, 7.12, 18.84], [-5.44, 9.3, 18.84], [-6.2, 6.38, 18.72], [-7.46, 11.47, 18.85], [2.49, 8.59, 18.72], [1.65, 5.73, 18.67], [-4.15, 4.29, 18.85], [0.42, 10.74, 18.85], [-0.37, 7.92, 18.72], [-1.25, 5.03, 18.72], [3.7, 3.57, 18.72], [-2.47, 10.08, 18.84], [0.76, 2.89, 18.72], [-5.03, 3.46, 20.6], [-6.44, 5.83, 20.63], [-7.84, 8.12, 20.63], [-9.17, 10.39, 20.6], [-2.36, 3.34, 20.6], [-3.79, 5.76, 20.55], [-5.13, 8.16, 20.62], [-6.36, 10.42, 20.55], [0.4, 3.37, 20.63], [-1.06, 5.63, 20.63], [-2.45, 7.96, 20.62], [-3.61, 10.38, 20.62], [3.08, 3.44, 20.63], [1.65, 5.73, 20.65], [0.23, 7.99, 20.63], [-1.03, 10.32, 20.55], [-2.08, 2.14, 11.63], [-4.2, 4.35, 11.68], [0.32, 10.73, 11.68], [4.53, 6.43, 11.8], [3.64, 3.56, 11.82], [-2.55, 10.01, 11.72], [2.47, 8.59, 11.76], [1.63, 5.74, 11.84], [0.77, 2.88, 11.8], [-5.41, 9.3, 11.67], [-0.44, 7.89, 11.78], [-1.28, 5.08, 11.79], [-3.33, 7.17, 11.66], [-0.89, 3.38, 12.67], [-2.96, 5.52, 12.74], [6.97, 2.62, 12.57], [-5.0, 7.65, 12.74], [4.89, 4.75, 12.7], [4.07, 1.87, 12.71], [-7.05, 9.81, 12.69], [2.88, 6.94, 12.71], [2.0, 4.06, 12.73], [-4.18, 10.5, 12.73], [0.82, 9.09, 12.65], [-0.03, 6.24, 12.73], [-2.12, 8.35, 12.74], [-2.52, 3.82, 14.02], [-4.57, 5.98, 14.06], [5.35, 3.1, 14.03], [-6.64, 8.12, 14.06], [3.28, 5.26, 14.08], [2.44, 2.38, 14.08], [2.03, 10.28, 14.01], [1.21, 7.42, 14.08], [0.38, 4.54, 14.08], [-5.82, 10.97, 14.05], [-0.87, 9.56, 14.05], [-1.69, 6.7, 14.07], [-3.75, 8.83, 14.07], [-1.28, 5.03, 15.26], [-3.33, 7.18, 15.29], [-4.16, 4.28, 15.24], [-5.4, 9.3, 15.28], [-6.2, 6.44, 15.26], [3.7, 3.56, 15.26], [-7.48, 11.48, 15.22], [2.48, 8.62, 15.25], [1.64, 5.74, 15.26], [0.78, 2.85, 15.26], [0.4, 10.75, 15.23], [-0.44, 7.91, 15.26], [-2.53, 10.02, 15.29], [-2.92, 5.48, 16.47], [-4.97, 7.65, 16.5], [4.95, 4.77, 16.45], [-7.05, 9.8, 16.46], [2.88, 6.93, 16.43], [2.04, 4.06, 16.43], [-3.74, 2.63, 16.46], [0.81, 9.09, 16.45], [-0.02, 6.22, 16.43], [-0.86, 3.34, 16.45], [-1.25, 11.22, 16.46], [-2.09, 8.36, 16.5], [-4.16, 10.5, 16.5], [-3.71, 8.83, 1.16], [0.31, 1.86, 1.14], [-1.04, 4.2, 1.16], [-2.38, 6.53, 1.14], [-1.01, 8.84, 1.14], [2.99, 1.82, 1.14], [1.63, 4.16, 1.15], [0.32, 6.54, 1.14], [1.7, 8.84, 1.16], [5.7, 1.84, 1.16], [4.34, 4.14, 1.16], [3.04, 6.48, 1.14], [4.38, 8.83, 1.14], [8.38, 1.85, 1.16], [7.03, 4.17, 1.16], [5.69, 6.48, 1.14], [-2.35, 8.05, 3.33], [1.68, 1.07, 3.34], [0.34, 3.4, 3.35], [-1.01, 5.73, 3.35], [0.33, 8.05, 3.33], [4.36, 1.07, 3.34], [3.02, 3.4, 3.36], [1.68, 5.73, 3.35], [3.02, 8.05, 3.34], [7.05, 1.07, 3.35], [5.71, 3.4, 3.34], [4.36, 5.73, 3.33], [-5.04, 8.05, 3.33], [-1.01, 1.06, 3.34], [-2.35, 3.4, 3.35], [-3.69, 5.73, 3.34], [-1.0, 7.28, 5.54], [-2.34, 9.6, 5.55], [1.69, 2.61, 5.54], [0.34, 4.94, 5.53], [1.68, 7.28, 5.53], [0.35, 9.61, 5.54], [4.38, 2.62, 5.54], [3.04, 4.94, 5.53], [4.38, 7.28, 5.54], [3.03, 9.61, 5.55], [7.07, 2.62, 5.54], [5.73, 4.95, 5.53], [-3.68, 7.28, 5.54], [-5.03, 9.6, 5.54], [-1.0, 2.61, 5.53], [-2.35, 4.94, 5.55], [0.35, 6.49, 7.71], [-1.0, 8.84, 7.75], [3.08, 1.86, 7.74], [1.71, 4.16, 7.72], [3.03, 6.5, 7.72], [1.66, 8.84, 7.75], [5.75, 1.85, 7.77], [4.41, 4.2, 7.72], [5.74, 6.52, 7.73], [4.36, 8.82, 7.74], [8.41, 1.8, 7.76], [-3.64, 4.18, 7.74], [-2.32, 6.49, 7.73], [-3.67, 8.83, 7.72], [0.38, 1.81, 7.74], [-0.96, 4.13, 7.72], [1.7, 5.72, 9.87], [0.27, 8.0, 9.9], [-0.8, 10.44, 9.97], [3.14, 3.44, 9.89], [4.4, 5.81, 9.9], [2.95, 8.09, 9.87], [5.82, 3.46, 9.91], [-3.62, 5.69, 9.98], [-5.04, 8.12, 9.92], [-6.39, 10.33, 9.95], [-2.28, 3.28, 9.89], [-0.97, 5.62, 9.89], [-2.36, 8.0, 9.92], [-3.53, 10.36, 9.93], [0.44, 3.32, 9.89]], "top_of_the_easiest_route_A": [[-1.63, 6.72, 17.83], [-3.73, 8.83, 17.93], [-4.52, 5.94, 17.79], [-5.84, 10.97, 17.79], [-6.61, 8.07, 17.83], [3.3, 5.22, 17.79], [-2.48, 3.81, 17.78], [-8.7, 10.27, 17.78], [1.26, 7.42, 17.79], [0.38, 4.55, 17.79], [5.37, 3.11, 17.78], [-0.82, 9.6, 17.79], [-2.95, 11.71, 17.83], [-3.28, 7.12, 18.84], [-5.44, 9.3, 18.84], [-6.2, 6.38, 18.72], [-7.46, 11.47, 18.85], [2.49, 8.59, 18.72], [1.65, 5.73, 18.67], [-4.15, 4.29, 18.85], [0.42, 10.74, 18.85], [-0.37, 7.92, 18.72], [-1.25, 5.03, 18.72], [3.7, 3.57, 18.72], [-2.47, 10.08, 18.84], [0.76, 2.89, 18.72], [-5.03, 3.46, 20.6], [-6.44, 5.83, 20.63], [-7.84, 8.12, 20.63], [-9.17, 10.39, 20.6], [-2.36, 3.34, 20.6], [-3.79, 5.76, 20.55], [-5.13, 8.16, 20.62], [-6.36, 10.42, 20.55], [0.4, 3.37, 20.63], [-1.06, 5.63, 20.63], [-2.45, 7.96, 20.62], [-3.61, 10.38, 20.62], [3.08, 3.44, 20.63], [1.65, 5.73, 20.65], [0.23, 7.99, 20.63], [-1.03, 10.32, 20.55], [-2.0, 2.15, 11.71], [-4.14, 4.32, 11.68], [0.46, 10.7, 11.76], [4.58, 6.44, 11.78], [3.71, 3.55, 11.77], [-2.42, 10.02, 11.72], [2.55, 8.57, 11.82], [1.67, 5.72, 11.84], [0.84, 2.85, 11.77], [-5.33, 9.31, 11.77], [-0.37, 7.89, 11.81], [-1.22, 5.06, 11.8], [-3.28, 7.16, 11.66], [-0.8, 3.37, 12.7], [-2.9, 5.51, 12.72], [7.07, 2.63, 12.65], [-4.93, 7.64, 12.69], [4.95, 4.74, 12.68], [4.19, 1.87, 12.71], [-6.96, 9.79, 12.76], [2.94, 6.91, 12.72], [2.07, 4.03, 12.71], [-4.07, 10.49, 12.69], [0.9, 9.06, 12.72], [0.02, 6.23, 12.73], [-2.03, 8.35, 12.73], [-2.47, 3.82, 14.03], [-4.52, 5.98, 14.05], [5.39, 3.11, 14.03], [-6.58, 8.11, 14.07], [3.33, 5.25, 14.07], [2.49, 2.38, 14.07], [2.1, 10.27, 14.06], [1.26, 7.4, 14.09], [0.43, 4.53, 14.08], [-5.76, 10.98, 14.07], [-0.81, 9.55, 14.07], [-1.64, 6.69, 14.07], [-3.7, 8.83, 14.06], [-1.26, 5.02, 15.26], [-3.29, 7.17, 15.28], [-4.12, 4.29, 15.24], [-5.34, 9.3, 15.29], [-6.16, 6.44, 15.26], [3.74, 3.56, 15.26], [-7.44, 11.47, 15.25], [2.52, 8.61, 15.27], [1.67, 5.72, 15.26], [0.82, 2.85, 15.26], [0.44, 10.75, 15.25], [-0.4, 7.9, 15.27], [-2.48, 10.03, 15.29], [-2.89, 5.48, 16.47], [-4.95, 7.64, 16.5], [4.98, 4.77, 16.45], [-7.02, 9.79, 16.47], [2.91, 6.92, 16.43], [2.07, 4.05, 16.43], [-3.72, 2.63, 16.47], [0.83, 9.08, 16.46], [0.0, 6.21, 16.44], [-0.83, 3.34, 16.45], [-1.23, 11.22, 16.47], [-2.07, 8.36, 16.49], [-4.13, 10.49, 16.5], [-3.75, 8.84, 1.15], [0.27, 1.86, 1.14], [-1.09, 4.21, 1.15], [-2.42, 6.53, 1.14], [-1.05, 8.85, 1.14], [2.95, 1.83, 1.13], [1.59, 4.16, 1.13], [0.28, 6.55, 1.13], [1.67, 8.84, 1.15], [5.67, 1.85, 1.16], [4.3, 4.14, 1.16], [3.0, 6.48, 1.13], [4.34, 8.83, 1.13], [8.35, 1.86, 1.16], [6.99, 4.17, 1.16], [5.66, 6.49, 1.14], [-2.41, 8.06, 3.31], [1.61, 1.08, 3.32], [0.27, 3.4, 3.32], [-1.07, 5.74, 3.33], [0.27, 8.06, 3.32], [4.29, 1.08, 3.33], [2.94, 3.41, 3.34], [1.61, 5.74, 3.33], [2.96, 8.05, 3.34], [6.98, 1.07, 3.35], [5.63, 3.41, 3.36], [4.29, 5.74, 3.32], [-5.1, 8.06, 3.32], [-1.08, 1.07, 3.33], [-2.42, 3.4, 3.35], [-3.76, 5.73, 3.33], [-1.09, 7.29, 5.52], [-2.43, 9.62, 5.51], [1.58, 2.62, 5.53], [0.25, 4.95, 5.52], [1.6, 7.29, 5.52], [0.25, 9.62, 5.53], [4.27, 2.63, 5.53], [2.94, 4.96, 5.53], [4.29, 7.29, 5.53], [2.94, 9.61, 5.55], [6.96, 2.63, 5.53], [5.63, 4.96, 5.53], [-3.78, 7.28, 5.51], [-5.12, 9.6, 5.53], [-1.1, 2.61, 5.53], [-2.44, 4.95, 5.53], [0.25, 6.5, 7.7], [-1.12, 8.85, 7.71], [2.88, 1.87, 7.72], [1.58, 4.17, 7.72], [2.93, 6.54, 7.72], [1.54, 8.85, 7.72], [5.52, 1.88, 7.74], [4.26, 4.23, 7.71], [5.64, 6.55, 7.72], [4.28, 8.84, 7.79], [8.23, 1.84, 7.7], [-3.8, 4.21, 7.71], [-2.42, 6.48, 7.71], [-3.73, 8.8, 7.63], [0.24, 1.79, 7.74], [-1.08, 4.13, 7.7], [1.59, 5.74, 9.86], [0.12, 8.02, 9.88], [-1.44, 10.35, 9.93], [2.99, 3.49, 9.88], [4.32, 5.92, 9.87], [2.8, 8.12, 9.89], [1.28, 10.41, 9.94], [5.6, 3.53, 9.87], [-3.75, 5.71, 9.97], [-6.85, 10.48, 10.01], [-2.51, 3.4, 9.81], [-1.06, 5.6, 9.88], [-2.5, 7.95, 9.89], [-4.76, 9.23, 9.84], [0.33, 3.26, 9.88]]}, "run_times": ["search for forms and paths on the learned potential PET-MAD, 2 runs (186 to 188 atoms): 680 to 5,141 s each on 16 vCPUs (Intel Xeon).", "r²SCAN relaxations of forms, paths and saddles in the DFT code, 27 runs (186 to 188 atoms): 186 to 5,400 s each on 16 vCPUs (AMD EPYC, AMD EPYC 9755, Intel Xeon, Intel Xeon 6975P-C).", "search for forms and paths on the learned potential PET-MAD, 15 runs (107 to 188 atoms): 2 to 2,105 s each on 8 vCPUs (AMD EPYC, Intel Xeon).", "r²SCAN single point, with a search for lower electronic states, in the DFT code, 11 runs (186 atoms): 1,225 to 4,267 s each on 16 vCPUs (AMD EPYC, Intel Xeon).", "r²SCAN single point, with a search for lower electronic states, in the DFT code, in which at least one calculation stopped for want of memory: 522 s on 16 vCPUs (AMD EPYC).", "r²SCAN single point, with a search for lower electronic states, in the DFT code (186 atoms): 1,332 s on 32 vCPUs (Intel Xeon).", "PBEsol stresses of the perfect crystal, for its lattice, in the DFT code (1 atoms): 6 s on 16 vCPUs (AMD EPYC).", "PBEsol single point, with a search for lower electronic states, in the DFT code, 6 runs (186 to 188 atoms): 40 to 52 s each on one H100.", "RPBE stresses of the perfect crystal, for its lattice, in the DFT code (1 atoms): 5 s on 16 vCPUs (AMD EPYC).", "RPBE single point, with a search for lower electronic states, in the DFT code, 6 runs (186 to 188 atoms): 43 to 49 s each on one H100.", "r²SCAN single point, with a search for lower electronic states, in the DFT code, 13 runs (108 to 188 atoms): 38 to 125 s each on one H100.", "r²SCAN single point, with a search for lower electronic states, in the DFT code, 6 runs (107 to 187 atoms): 40 to 118 s each on one H200.", "PBEsol single point, with a search for lower electronic states, in the DFT code, 6 runs (107 to 187 atoms): 21 to 64 s each on one H200.", "RPBE single point, with a search for lower electronic states, in the DFT code, 6 runs (107 to 187 atoms): 22 to 79 s each on one H200.", "r²SCAN relaxations of forms, paths and saddles in the DFT code, 6 runs (107 to 109 atoms): 380 to 1,306 s each on 8 vCPUs (AMD EPYC, Intel Xeon)."]}